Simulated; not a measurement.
{"formula": "Ca5As3F", "space_group": "I4/mcm", "property": "Bader charges", "method": {"name": "r²SCAN, with Bader's analysis of the density", "program": "our DFT code", "known_error": "In our tests on over 100 crystals, our DFT code's and VASP's mean charges of an element differed by 0.01 e in the median, and by about 0.3 e at most, in perchlorates, where our DFT code's match a calculation with all the electrons."}, "notes": ["Sites are numbered by element in the order of the structure's list, and are given only where an element's atoms differ by 0.05 e or more.", "A Bader charge is not an oxidation state: in a salt it's usually smaller, and in an alloy it also counts how the atoms share the space.", "Our own script averages the atoms' charges, and gives any maximum of the density on a bond between two like atoms of a non-metal or metalloid to those atoms.", "The remaining notes are on the crystal's structure and ground state.", "The gap in r²SCAN is typically 20 to 30% too narrow, by our tests."], "structure": {"cell": {"a": 8.008, "c": 13.416}, "sites": [["Ca", "4c", 0, 0, 0], ["Ca", "16l", 0.1514, 0.6514, 0.137], ["As", "4a", 0, 0, 0.25], ["As", "8h", 0.3437, 0.8437, 0], ["F", "4b", 0, 0.5, 0.25]], "relaxed_in": "r²SCAN", "starting_structure": "a guess, made by putting other elements into another crystal's structure, and relaxing or resizing it with learned potentials"}, "values": {"mean_charges_e": {"Ca": 1.43, "As": -2.08, "F": -0.9}, "charges_of_unlike_sites_e": {"Ca1": 1.38, "Ca2": 1.44, "As1": -2.14, "As2": -2.05}, "mean_basin_volumes_Å3": {"Ca": 14.6, "As": 42.4, "F": 14.9}}, "ground_state": {"method": "r²SCAN", "program": "our DFT code", "energy_above_hull_meV_per_atom": 0, "magnetic_order": "none"}, "run_times": {"this_property": ["Our DFT code, r²SCAN single point with Bader charges (18 atoms, 5×5×5 k-mesh): 35 s on 4 vCPUs (AMD EPYC)."]}}